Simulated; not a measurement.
{"property": "segregation of a dopant, solute or vacancy to a planar fault", "host": "InN", "host_structure": "wurtzite", "fault": "I2 stacking fault on (0 0 0 1)", "guest": "Ga on a site of In, neutral", "series": ["Guests on sites of In at the I2 stacking fault on (0 0 0 1) in wurtzite InN"], "definition": "A segregation energy is that of the cell with the guest at a site, less that with it at the reference, 11.1 Å from the fault's middle. A negative one means that the fault binds the guest. The record is for this charge alone, which needn't be the stable one.", "method": "r²SCAN, with plane waves and PAW, in a fixed periodic cell of 192 sites, in which the faults lie 23 Å apart and the guest 12.3 Å from its images. The learned potential PET-MAD, which knows no charge, relaxed 24 starts, with the guest or its neighbours pushed off each site. r²SCAN relaxed every atom, from each ideal site, shaken and without symmetry. The plane waves faded out smoothly about a cutoff of 510 eV, with Gaussian smearing of 0.01 eV, and energies are taken to zero width. The k-mesh was 2×2×1, shifted off Γ. The DFT code's search for lower electronic states ran on each final structure, and included magnetic ones. HSE06 and PBEsol repeated the main sites as single points on r²SCAN's structures, at 480 and 480 eV. The structures were scaled by 0.998 for PBEsol, which brings the pure host to that functional's own volume. There is no spin–orbit coupling, and no vibration or temperature. Neighbours are listed out to 2.64 Å, or to 1.22 times the nearest one's distance if that is more.", "known_errors": "No segregation energy has been checked against a measurement. Wider or longer cells moved ten guests' energies by 0.003 eV (3%) on average, and at most by 0.019. A search with about three times the starts, and harder shakes, changed one of 32 cases drawn at random by over 0.01 eV: an interstitial H, by 0.08. None of those guests had a lone pair.", "segregation_energy_on_the_site_nearest_the_fault's_middle_eV": {"r2SCAN": 0.02, "HSE06": 0.024, "PBEsol": 0.016}, "agreement": "The methods agree on the sign. They span 0.008, or 40% of their mean size.", "lowest_site_near_the_fault": {"height_ang": -5.39, "segregation_energy_eV": {"r2SCAN": 0.0, "HSE06": -0.001, "PBEsol": -0.001}}, "sites": [{"height_ang": 0.35, "segregation_energy_eV": {"r2SCAN": 0.02, "HSE06": 0.024, "PBEsol": 0.016}, "r2SCAN": {"without_the_guest": {"stacking": "cubic", "neighbours_ang": "3 N at 2.166, 1 N at 2.174", "bader_charge_e": 1.54}, "neighbours_ang": "4 N at 1.994", "move_off_the_site_ang": 0.01, "bader_charge_e": 1.63, "gap_on_a_mesh_that_misses_the_band_edges_eV": 1.14}}, {"height_ang": -2.53, "segregation_energy_eV": {"r2SCAN": 0.017, "HSE06": 0.019, "PBEsol": 0.012}, "r2SCAN": {"without_the_guest": {"stacking": "cubic", "neighbours_ang": "3 N at 2.164, 1 N at 2.174", "bader_charge_e": 1.55}, "neighbours_ang": "4 N at 1.992", "move_off_the_site_ang": 0.01, "bader_charge_e": 1.64, "gap_on_a_mesh_that_misses_the_band_edges_eV": 1.15}}, {"height_ang": 3.22, "segregation_energy_eV": {"r2SCAN": 0.002}, "r2SCAN": {"without_the_guest": {"stacking": "hexagonal", "neighbours_ang": "4 N at 2.165", "bader_charge_e": 1.54}, "neighbours_ang": "1 N at 1.988, 3 N at 1.994", "move_off_the_site_ang": 0.01, "bader_charge_e": 1.64, "gap_on_a_mesh_that_misses_the_band_edges_eV": 1.13}}, {"height_ang": -5.39, "segregation_energy_eV": {"r2SCAN": 0.0, "HSE06": -0.001, "PBEsol": -0.001}, "r2SCAN": {"without_the_guest": {"stacking": "hexagonal", "neighbours_ang": "3 N at 2.163, 1 N at 2.168", "bader_charge_e": 1.55}, "neighbours_ang": "4 N at 1.991", "move_off_the_site_ang": 0.01, "bader_charge_e": 1.64, "gap_on_a_mesh_that_misses_the_band_edges_eV": 1.14}}, {"height_ang": 8.95, "segregation_energy_eV": {"r2SCAN": 0.0}, "r2SCAN": {"without_the_guest": {"stacking": "hexagonal", "neighbours_ang": "3 N at 2.163, 1 N at 2.168", "bader_charge_e": 1.55}, "neighbours_ang": "4 N at 1.991", "move_off_the_site_ang": 0.01, "bader_charge_e": 1.64, "gap_on_a_mesh_that_misses_the_band_edges_eV": 1.12}}, {"height_ang": -11.12, "role": "the reference", "stands_at_eV": 0.0, "r2SCAN": {"without_the_guest": {"stacking": "hexagonal", "neighbours_ang": "3 N at 2.163, 1 N at 2.168", "bader_charge_e": 1.55}, "neighbours_ang": "4 N at 1.991", "move_off_the_site_ang": 0.01, "bader_charge_e": 1.64, "gap_on_a_mesh_that_misses_the_band_edges_eV": 1.12}}], "change_in_the_fault's_energy_for_each_percent_of_those_sites_mJ_per_m2": {"about": "It's an estimate for dilute guests spread at random, with no segregation. One part sums the energies on the 4 atomic planes of In nearest the fault, and is uncertain by about 0.3, from the reference alone. The other is from the fault's own stress, as each per cent changes the lattice by −0.101%, taken as alike along all axes.", "r2SCAN": -0.5, "its_parts": {"from_the_sites": 0.6, "from_the_lattice": -1.1}}, "relaxation_volume_at_the_reference_from_the_cell's_pressure_r2SCAN_ang3": -9.5, "clean_fault_r2SCAN": {"energy_mJ_per_m2": 83.4, "expansion_along_the_normal_ang": 0.038, "volume_for_each_site_ang3": 15.62}, "perfect_crystal_r2SCAN": {"space_group": "P6_3mc (186)", "unstrained_cell_to_which_the_indices_refer": {"a_ang": 3.548, "b_ang": 3.548, "c_ang": 5.722, "alpha": 90.0, "beta": 90.0, "gamma": 120.0}, "bulk_modulus_at_fixed_shape_and_sites_GPa": 140, "unstrained_gap_eV": 0.08}, "structures_r2SCAN": {"about": "The atoms are those nearest the guest, in Å from it, with z along the fault's normal.", "cell_ang": [[10.643, -6.145, 0.0], [0.0, 12.289, 0.0], [-1.774, -1.024, 22.926]], "at_a_height_of_0.35_ang": ["Ga 0.000 0.000 0.000", "N -1.632 -0.942 -0.649", "N -0.001 -0.001 1.994", "N 0.000 1.885 -0.649", "N 1.633 -0.942 -0.649", "In 1.748 1.009 2.825", "In -1.750 1.010 2.825", "In -0.001 -2.020 2.825", "In -1.745 -1.007 -2.839", "In 0.001 2.017 -2.839", "In 1.747 -1.007 -2.839", "In 1.753 3.030 -0.005", "In 3.500 0.003 -0.005", "In -1.747 -3.033 -0.005", "In 1.748 -3.033 -0.005", "In -3.500 0.003 -0.005", "In -1.753 3.030 -0.005"], "at_the_reference": ["Ga 0.000 0.000 0.000", "N 0.000 0.001 1.988", "N 1.632 0.942 -0.646", "N 0.000 -1.885 -0.646", "N -1.632 0.942 -0.646", "In 1.750 1.011 2.808", "In 0.000 -2.020 2.808", "In -1.750 1.011 2.808", "In 1.744 1.006 -2.831", "In -1.746 1.006 -2.831", "In -0.001 -2.016 -2.831", "In 1.745 3.035 -0.011", "In 3.501 -0.007 -0.011", "In -1.756 -3.029 -0.011", "In 1.756 -3.029 -0.011", "In -3.501 -0.007 -0.011", "In -1.745 3.035 -0.011", "N -0.001 -0.001 -3.588"]}, "run_times": ["r²SCAN relaxation of the perfect crystal, in the DFT code (4 atoms): 14 s on 8 vCPUs (AMD EPYC).", "r²SCAN relaxation of a fault, with single points of it and of the perfect crystal, in the DFT code (16 atoms): 78 s on 16 vCPUs (AMD EPYC).", "a search of a guest's sites and forms on the learned potential PET-MAD (192 atoms): 127 s on 16 vCPUs (AMD EPYC).", "r²SCAN runs of the wide cell without a guest, in the DFT code, 2 runs (192 atoms): 27 to 160 s each on 16 vCPUs (AMD EPYC, Intel Xeon).", "r²SCAN relaxation and single point of a guest at one site, in the DFT code, 6 runs (192 atoms): 297 to 681 s each on 16 vCPUs (AMD EPYC, Intel Xeon).", "HSE06 single points on r²SCAN's structures, in the DFT code (192 atoms): 3,389 s on 32 vCPUs (AMD EPYC 9755).", "PBEsol search for the perfect crystal's volume, in the DFT code (4 atoms): 5 s on 8 vCPUs (AMD EPYC).", "PBEsol single points on r²SCAN's structures, in the DFT code, 4 runs (192 atoms): 295 to 466 s each on 16 vCPUs (AMD EPYC 9755, Intel Xeon, Intel Xeon 6975P-C)."]}